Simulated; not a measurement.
{"material": "P4/mmm MnIr(112) on Fm-3m Mg₂Sn(110)", "family": "metals on semiconductors and insulators", "design": {"substrate": "Mg2Sn", "film": "MnIr", "fit": 1}, "method": "One abrupt interface between two stoichiometric slabs in vacuum, at 0 K, with the film strained to the substrate. Indices are on the axes of each space group's standard setting. Each crystal was relaxed beforehand in r²SCAN+rVV10 in VASP. The learned potential PET-MAD ranked its faces and endings, and with D3 chose the arrangement, and but for magnetic metals and some other magnets set the film's thinning and inner displacements and each slab's far face, which DFT holds as they are. r²SCAN+rVV10 in our DFT code (PAW, 480 eV, dipole correction) relaxed up to 6 Å on each side of the interface, and the same atoms of each slab alone, for up to three pairs of endings. The values are those of the pair with the highest work of separation less the cost of its two cuts, which is the potential's less what the bare slabs gain in DFT. Band edges are those of the unstrained bulk crystals in HSE06, plus any spin–orbit shift from r²SCAN in VASP, lined up by the atoms' potentials in each slab's middle, and followed to the interface along any field there.", "check_against_measurements": {"summary": "The barriers were compared with published measurements on 249 pairs, whatever face was measured and with a pair's two barriers related by its measured gap, and were 0.45 eV off for electrons and 0.53 for holes (root mean square), with the largest misses on wide gaps. Their differences between two substrates under one metal beat predicting none, though for electrons only narrowly without the gaps of over 5 eV, but those between two metals on one substrate didn't: they were 0.44 eV off against 0.38, though 70% of those measured at 0.2 eV or more had the right sign. The works were compared with those of 62 pairs, mostly from liquid drops on ceramics or glass and then raised by 28% (the median by which the solid metals' calculated surface energies exceed their liquids' measured surface tensions), and were 0.76 J/m² too high on average, most of all on nitrides, SiC and diamond, and their differences were worse than predicting none (1.04 against 0.54 J/m²). The dipole is unchecked. Where two metals' barriers were calculated to differ by 0.65 eV or more, the measured difference was typically a third of that, so a ranking of metals is the calculation's, and may not hold in real contacts. The 25 electron barriers that were calculated at 0.6 eV or less, with 1.5 eV or more for holes, were 0.5 eV too low on average. About a fifth of the library was added after this comparison: most of its magnets, ordered alloys and semimetals, every crystal of over 24 atoms, and those with Pr, Nd or a noble gas. Eleven electron barriers with those metals, seven of them Cr's, were then 0.77 eV off, or 0.43 without Cr on BN, which was 2.2 eV too low. Three more were stopped unfinished.", "properties": {"electron barrier": {"bar": "missed, with an error in a change of substrate of 0.63 eV, against a bar of 0.40 and 1.31 for predicting no change", "least_change_taken_as_resolved": "0.65 eV"}, "hole barrier": {"bar": "missed, with an error in a change of substrate of 0.80 eV, against a bar of 0.40 and 1.71 for predicting no change", "least_change_taken_as_resolved": "0.8 eV"}}, "failed": {"a barrier's change between two metals on one substrate": "an error of 0.44 eV, against a bar of 0.40 and 0.38 for predicting no change", "work of separation": "an error in a change of 1.04 J/m², against a bar of 0.45 and 0.54 for predicting no change"}}, "known_limit": "Against measurements of liquid metals on crystals with a gap, this method's works of separation did worse than predicting no change. They are those of ideal, clean faces, and can be many times the measured ones, above all on diamond, SiC and nitrides. Our DFT code often warns that a k-mesh, which is shifted off Γ, lacks the crystal's symmetry. For 107 bulk crystals with that warning, the HSE06 gaps were within 0.1 eV of VASP's. Its effect on the slabs is untested.", "warnings": ["r²SCAN often makes a magnetic metal's moments too large, as it may MnIr's.", "Nothing tests how far the two crystals would react in time, or whether this interface could be grown. Other faces, endings or oxygen contents can give very different values."], "caution": "Some of these results are doubtful; see the notes after them.", "substrate": {"formula": "Mg2Sn", "space_group": "Fm-3m", "lattice_lengths_A": [6.737, 6.737, 6.737], "face": "(110)", "cells_in_the_ending": 1, "outer_planes_before_relaxing": "Mg₂Sn, Mg₂Sn at 2.4 Å", "on_the_relaxed_bare_face": "each element's outermost atom lies at a depth of 0.0 Å for Sn and 0.3 Å for Mg", "hse06_gap_eV": 0.04, "r2scan_rvv10_gap_without_spin_orbit_coupling_eV": 0.2, "spin_orbit_coupling_included": true, "bare_ionisation_energy_eV": 3.9, "bare_electron_affinity_eV": 3.86}, "film": {"formula": "MnIr", "space_group": "P4/mmm", "lattice_lengths_A": [2.728, 2.728, 3.598], "face": "(112)", "cells_in_the_ending": 1, "outer_planes_before_relaxing": "MnIr, MnIr at 1.3 Å, MnIr at 2.6 Å", "on_the_relaxed_bare_face": "each element's outermost atom lies at a depth of 0.0 Å for Mn and 0.2 Å for Ir", "note": "The lattice lengths are the unstrained crystal's, and the bare levels the strained film's.", "bare_work_function_eV": 4.3}, "fit": "3 cells of MnIr(112) on 2 of Mg₂Sn(110), with [20-1] along [001], in 64.2 Å² and 114 atoms; the film is strained by +4.3% and +0.8% in the plane and −2.8% along its normal", "values": {"electron_barrier_eV": 0.13, "hole_barrier_eV": -0.09, "work_of_separation_J_per_m2": 3.0, "shortest_distance_across_A": 2.73, "interface_dipole_eV": 0.31}, "standard_errors": {"electron_barrier_eV": 0.2, "hole_barrier_eV": 0.2, "interface_dipole_eV": 0.2}, "definitions": {"electron_barrier_eV": "The substrate's conduction edge less the Fermi level.", "hole_barrier_eV": "The Fermi level less the substrate's valence edge.", "work_of_separation_J_per_m2": "The energy to part the interface into two relaxed slabs, with the film still strained.", "shortest_distance_across_A": "The shortest distance between an atom of the substrate and one of the film.", "interface_dipole_eV": "How far joining raises the film's levels against the substrate's, from where a common vacuum level puts them.", "standard_errors": "Rough allowances for tied endings, a field in a slab, charge in r²SCAN's bands or a semimetal's gap on the k-mesh. They aren't statistical, and leave out the method's own error."}, "search": ["the learned potential PET-MAD, with D3's dispersion, relaxed 32 placings, and has a work of separation of 3.18 J/m² for this one", "Mg₂Sn ends, before relaxing and in one cell of its face, in Mg₂Sn, Mg₂Sn at 2.4 Å", "MnIr ends, before relaxing and in one cell of its face, in MnIr, MnIr at 1.3 Å, MnIr at 2.6 Å", "MnIr's (112) is (101) on the fcc-like axes that are often used for it", "the potential has no spin, and was given V in place of Mn", "in the search, magnetic MnIr kept its bulk's structure throughout"], "other_endings": [], "bonding": "shortest distance across 2.73 Å (Ir–Mg, the film's atom first); contacts within 1.17 times their covalent radii and 0.7 Å of both atoms' shortest: Ir–Mg 15.6 per nm² at 2.73–2.84 Å, Ir–Sn 7.8 per nm² at 2.79–2.85 Å, Mn–Mg 15.6 per nm² at 2.82–2.91 Å, Mn–Sn 7.8 per nm² at 2.86–2.89 Å", "magnetism": ["bulk MnIr is antiferromagnetic, with 3.4 µB on Mn, which came lowest from 6 collinear starts in VASP's r²SCAN before it was relaxed, by 252 meV for each magnetic atom; longer and non-collinear orders weren't tried, and the real crystal's may differ", "in our DFT code's spheres, which differ from VASP's, its magnetic atoms nearest the interface have 3.7 to 3.8 µB on Mn, against 4.0 µB on Mn at the bare face; inside the slab they have 3.4 µB on Mn", "MnIr's cells are counted as magnetic ones, and its slab's moments needn't cancel", "with spins started as in the bulk, the joined cell has 13.5 µB, and its parts 11.5"], "moments_of_the_structures_atoms_bohr_magnetons": [0.0, 0.0, 0.0, 0.0, 0.0, -0.0, 0.0, 0.0, -0.0, 0.0, 0.0, 0.0, 0.0, 0.0, -0.0, 0.0, 0.0, 0.0, 0.0, 0.0, -0.0, 0.0, 0.01, 0.0, -0.0, 0.01, -0.0, -0.02, -0.0, -0.02, 0.0, 0.0, 0.0, 0.0, 0.0, -0.0, 0.0, 0.0, 0.0, 0.0, 0.0, -0.0, 0.0, 0.0, 0.0, 0.0, 0.0, 0.0, 0.0, 0.0, 0.0, 0.01, 0.0, 0.0, 0.01, 0.0, 0.01, 0.0, -0.02, -0.05, 3.99, 0.02, -3.62, 0.05, 3.41, -0.03, -3.44, -0.01, 3.41, -0.01, -3.51, 0.01, 3.59, 0.01, -3.54, 0.16, 3.79, 0.05, 3.99, 0.02, -3.62, 0.06, 3.41, -0.03, -3.44, -0.0, 3.4, -0.01, -3.48, 0.01, 3.59, 0.02, -3.58, 0.17, 3.81, 0.08, 3.99, 0.03, -3.62, 0.06, 3.41, -0.03, -3.44, -0.01, 3.4, -0.01, -3.48, 0.01, 3.58, 0.0, -3.53, 0.16, 3.74, 0.05], "structure": {"cell_A": [[0.0, 6.737, 0.0], [-9.528, 0.0, 0.0], [0.0, 0.0, 48.0]], "symbols": "Mg Mg Sn Mg Mg Sn Mg Mg Sn Mg Mg Sn Mg Mg Sn Mg Mg Sn Mg Mg Sn Mg Mg Sn Mg Mg Sn Mg Mg Sn Mg Mg Sn Mg Mg Sn Mg Mg Sn Mg Mg Sn Mg Mg Sn Mg Mg Sn Mg Mg Sn Mg Mg Sn Mg Mg Sn Mg Mg Sn Mn Ir Mn Ir Mn Ir Mn Ir Mn Ir Mn Ir Mn Ir Mn Ir Mn Ir Mn Ir Mn Ir Mn Ir Mn Ir Mn Ir Mn Ir Mn Ir Mn Ir Mn Ir Mn Ir Mn Ir Mn Ir Mn Ir Mn Ir Mn Ir Mn Ir Mn Ir Mn Ir", "substrate_atoms": 60, "positions_from_the_learned_potential_A": [[-4.76, 4.91, 7.53], [-4.76, 1.83, 7.53], [-2.38, 3.37, 7.24], [-2.38, 1.73, 9.71], [-2.38, 5.0, 9.71], [-4.77, 0.0, 9.74], [-4.76, 5.05, 12.13], [-4.76, 1.68, 12.13], [-2.38, 3.37, 12.13], [-2.38, 1.68, 14.52], [-2.38, 5.05, 14.52], [-4.76, 0.0, 14.52], [-4.76, 5.05, 16.9], [-4.76, 1.68, 16.9], [-2.38, 3.37, 16.9], [-2.38, 1.68, 19.28], [-2.38, 5.05, 19.28], [-4.76, 0.0, 19.28], [-4.76, 5.05, 21.66], [-4.76, 1.68, 21.66], [-2.38, 3.37, 21.66], [-2.38, 1.68, 24.04], [-2.38, 5.05, 24.04], [-4.76, 0.0, 24.04], [-4.68, 5.08, 26.42], [-4.82, 1.68, 26.41], [-2.39, 3.36, 26.38], [-3.14, 2.31, 29.01], [-1.65, 4.48, 28.93], [-4.76, 0.02, 28.88], [-9.53, 4.91, 7.53], [-9.53, 1.83, 7.53], [-7.14, 3.37, 7.24], [-7.15, 1.73, 9.71], [-7.14, 5.0, 9.71], [-0.0, 0.0, 9.74], [0.0, 5.05, 12.13], [0.0, 1.68, 12.13], [-7.15, 3.37, 12.13], [-7.15, 1.68, 14.52], [-7.15, 5.05, 14.52], [0.0, 0.0, 14.52], [0.0, 5.05, 16.9], [0.0, 1.68, 16.9], [-7.15, 3.37, 16.9], [-7.15, 1.68, 19.28], [-7.15, 5.05, 19.28], [0.0, 0.0, 19.28], [0.0, 5.05, 21.66], [0.0, 1.68, 21.66], [-7.15, 3.37, 21.66], [-7.15, 1.68, 24.04], [-7.15, 5.05, 24.04], [0.0, 0.0, 24.04], [-9.47, 5.06, 26.4], [-0.08, 1.66, 26.4], [-7.14, 3.38, 26.39], [-7.96, 2.21, 28.93], [-6.34, 4.56, 29.0], [-0.03, 0.01, 28.88], [-2.83, 6.13, 40.76], [-4.42, 3.88, 40.76], [-6.74, 3.96, 39.48], [-5.16, 6.21, 39.48], [-4.31, 4.04, 38.2], [-2.72, 6.29, 38.2], [-5.05, 6.37, 36.92], [-6.63, 4.12, 36.92], [-2.61, 6.44, 35.64], [-4.2, 4.2, 35.64], [-6.52, 4.28, 34.36], [-4.93, 6.52, 34.36], [-4.09, 4.35, 33.08], [-2.5, 6.6, 33.08], [-4.82, 6.68, 31.8], [-6.41, 4.43, 31.8], [-5.56, 2.26, 30.53], [-3.98, 4.51, 30.53], [-6.01, 1.64, 40.76], [-7.59, 6.13, 40.76], [-0.39, 6.21, 39.48], [-8.33, 1.72, 39.48], [-7.48, 6.29, 38.2], [-5.9, 1.8, 38.2], [-8.22, 1.87, 36.92], [-0.28, 6.37, 36.92], [-5.78, 1.95, 35.64], [-7.37, 6.44, 35.64], [-0.17, 6.52, 34.36], [-8.11, 2.03, 34.36], [-7.26, 6.6, 33.08], [-5.67, 2.11, 33.08], [-8.0, 2.19, 31.8], [-0.06, 6.68, 31.8], [-8.74, 4.51, 30.53], [-7.15, 0.02, 30.53], [-9.18, 3.88, 40.76], [-1.24, 1.64, 40.76], [-3.57, 1.72, 39.48], [-1.98, 3.96, 39.48], [-1.13, 1.8, 38.2], [-9.07, 4.04, 38.2], [-1.87, 4.12, 36.92], [-3.46, 1.87, 36.92], [-8.96, 4.2, 35.64], [-1.02, 1.95, 35.64], [-3.35, 2.03, 34.36], [-1.76, 4.28, 34.36], [-0.91, 2.11, 33.08], [-8.85, 4.35, 33.08], [-1.65, 4.43, 31.8], [-3.24, 2.19, 31.8], [-2.39, 0.02, 30.53], [-0.8, 2.26, 30.53]], "relaxed_positions_A": [[-4.76, 4.91, 7.53], [-4.76, 1.83, 7.53], [-2.38, 3.37, 7.24], [-2.38, 1.73, 9.71], [-2.38, 5.0, 9.71], [-4.77, 0.0, 9.74], [-4.76, 5.05, 12.13], [-4.76, 1.68, 12.13], [-2.38, 3.37, 12.13], [-2.38, 1.68, 14.52], [-2.38, 5.05, 14.52], [-4.76, 0.0, 14.52], [-4.76, 5.05, 16.9], [-4.76, 1.68, 16.9], [-2.38, 3.37, 16.9], [-2.38, 1.68, 19.28], [-2.38, 5.05, 19.28], [-4.76, 0.0, 19.28], [-4.76, 5.05, 21.66], [-4.76, 1.68, 21.66], [-2.38, 3.37, 21.66], [-2.38, 1.68, 24.04], [-2.38, 5.05, 24.04], [-4.76, 0.0, 24.04], [-4.69, 5.07, 26.44], [-4.81, 1.66, 26.44], [-2.38, 3.37, 26.38], [-3.12, 2.28, 29.04], [-1.65, 4.49, 28.98], [-4.78, -0.0, 28.96], [-9.53, 4.91, 7.53], [-9.53, 1.83, 7.53], [-7.14, 3.37, 7.24], [-7.15, 1.73, 9.71], [-7.14, 5.0, 9.71], [-0.0, 0.0, 9.74], [0.0, 5.05, 12.13], [0.0, 1.68, 12.13], [-7.15, 3.37, 12.13], [-7.15, 1.68, 14.52], [-7.15, 5.05, 14.52], [0.0, 0.0, 14.52], [0.0, 5.05, 16.9], [0.0, 1.68, 16.9], [-7.15, 3.37, 16.9], [-7.15, 1.68, 19.28], [-7.15, 5.05, 19.28], [0.0, 0.0, 19.28], [0.0, 5.05, 21.66], [0.0, 1.68, 21.66], [-7.15, 3.37, 21.66], [-7.15, 1.68, 24.04], [-7.15, 5.05, 24.04], [0.0, 0.0, 24.04], [-9.48, 5.08, 26.43], [-0.07, 1.69, 26.43], [-7.13, 3.38, 26.45], [-7.91, 2.21, 29.0], [-6.36, 4.57, 29.05], [0.01, 0.04, 28.98], [-2.86, 6.08, 40.86], [-4.44, 3.84, 40.86], [-6.77, 3.92, 39.58], [-5.18, 6.16, 39.58], [-4.33, 4.0, 38.31], [-2.74, 6.24, 38.31], [-5.07, 6.32, 37.03], [-6.66, 4.07, 37.03], [-2.63, 6.4, 35.75], [-4.22, 4.15, 35.75], [-6.54, 4.24, 34.4], [-4.96, 6.48, 34.43], [-4.11, 4.32, 33.13], [-2.52, 6.55, 33.14], [-4.85, 6.64, 31.82], [-6.44, 4.38, 31.78], [-5.53, 2.24, 30.58], [-3.97, 4.48, 30.51], [-6.03, 1.59, 40.86], [-7.62, 6.08, 40.86], [-0.42, 6.16, 39.58], [-8.36, 1.67, 39.58], [-7.51, 6.24, 38.31], [-5.92, 1.75, 38.31], [-8.25, 1.83, 37.03], [-0.31, 6.32, 37.03], [-5.81, 1.91, 35.75], [-7.4, 6.4, 35.75], [-0.19, 6.49, 34.41], [-8.12, 2.0, 34.43], [-7.28, 6.56, 33.11], [-5.69, 2.06, 33.15], [-8.0, 2.16, 31.81], [-0.07, 6.65, 31.82], [-8.78, 4.5, 30.57], [-7.16, 0.01, 30.48], [-9.21, 3.84, 40.86], [-1.27, 1.59, 40.86], [-3.59, 1.67, 39.58], [-2.01, 3.92, 39.58], [-1.16, 1.75, 38.31], [-9.1, 4.0, 38.31], [-1.9, 4.07, 37.03], [-3.48, 1.83, 37.03], [-8.99, 4.15, 35.75], [-1.05, 1.91, 35.75], [-3.37, 1.99, 34.41], [-1.78, 4.24, 34.44], [-0.92, 2.07, 33.12], [-8.87, 4.31, 33.15], [-1.67, 4.38, 31.81], [-3.24, 2.18, 31.82], [-2.4, 0.01, 30.58], [-0.8, 2.25, 30.5]], "largest_force_eV_per_A": 0.07}, "notes_on_the_results": {"warnings": ["r²SCAN all but closes Mg₂Sn's gap, so its edges are less sure.", "The Fermi level has reached r²SCAN's own valence band, whose carriers hold it back, so the barriers are less sure. The edges are read just behind the relaxed atoms.", "A negative barrier's size isn't reliable, since the edges were corrected after the charge had settled, and the k-mesh misses the band's extremum. It means that there is little or no barrier, and that the other is about the gap."]}, "run_times": ["structure search with the learned potential PET-MAD and D3 (114 atoms): 157 s on 16 vCPUs (AMD EPYC).", "r²SCAN+rVV10 potentials and edges of a bulk crystal in our DFT code (3 atoms): 4 s on 16 vCPUs (AMD EPYC).", "HSE06 band edges of a bulk crystal in our DFT code (3 atoms): 6 s on 16 vCPUs (AMD EPYC).", "r²SCAN+rVV10 relaxation of a slab in our DFT code, 3 runs (54 to 114 atoms): 72 to 1,328 s each on 16 vCPUs (AMD EPYC, Intel Xeon).", "r²SCAN+rVV10 single point of a slab in our DFT code (114 atoms): 1,072 s on 60 vCPUs (AMD EPYC).", "r²SCAN+rVV10 single point of a slab in our DFT code, 2 runs (54 to 60 atoms): 73 to 182 s each on 16 vCPUs (AMD EPYC)."]}